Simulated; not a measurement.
{"formula": "SrOs2F11", "space_group": "I4/mcm", "property": "Bader charges", "method": {"name": "r²SCAN, with Bader's analysis of the density", "program": "our DFT code", "known_error": "In our tests on over 100 crystals, our DFT code's and VASP's mean charges of an element differed by 0.01 e in the median, and by about 0.3 e at most, in perchlorates, where our DFT code's match a calculation with all the electrons."}, "notes": ["Sites are numbered by element in the order of the structure's list, and are given only where an element's atoms differ by 0.05 e or more.", "A Bader charge is not an oxidation state: in a salt it's usually smaller, and in an alloy it also counts how the atoms share the space.", "Our own script averages the atoms' charges, and gives any maximum of the density on a bond between two like atoms of a non-metal or metalloid to those atoms.", "The values leave out spin–orbit coupling.", "The remaining notes are on the crystal's structure and ground state.", "The magnetic orders were compared without spin–orbit coupling, which is strong on Os, and can change which is lowest.", "r²SCAN can choose the wrong magnetic order, or give one to a crystal that really has none."], "caution": "The crystal's structure or ground state is in some doubt; see the notes after the results.", "structure": {"cell": {"a": 8.989, "c": 10.792}, "sites": [["Sr", "4a", 0, 0, 0.25], ["Os", "8h", 0.1585, 0.6585, 0], ["F", "4d", 0, 0.5, 0], ["F", "8h", 0.304, 0.804, 0], ["F", "32m", 0.0573, 0.2326, 0.3731]], "relaxed_in": "r²SCAN", "starting_structure": "a guess, made by putting other elements into another crystal's structure, and relaxing or resizing it with learned potentials"}, "values": {"mean_charges_e": {"Sr": 1.79, "Os": 2.59, "F": -0.63}, "charges_of_unlike_sites_e": {"F1": -0.64, "F2": -0.56, "F3": -0.65}, "mean_basin_volumes_Å3": {"Sr": 17.1, "Os": 11.1, "F": 14.7}}, "ground_state": {"method": "r²SCAN", "program": "our DFT code", "energy_above_hull_meV_per_atom": 0, "magnetic_order": "ferromagnetic", "kind_of_order_is_decided_in_this_method": false}, "notes_on_the_results": {"notes": ["The basins leave out 8% of the cell, where the density is under 0.001 electrons per bohr³.", "The remaining notes are on the crystal's structure and ground state.", "The magnetic order is undecided, since the lowest states are too close to rank with confidence.", "Without a U, the gap in r²SCAN of a compound with moments on an open d shell can be several times too narrow."]}, "run_times": {"this_property": ["Our DFT code, r²SCAN single point with Bader charges (28 atoms, 108 k-points, spin-polarised): 37 s on 16 vCPUs (Intel Xeon)."]}}